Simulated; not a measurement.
{"series": "Wet etching by water, helped by NH₄⁺, with 3 further water molecules: SiF–NHSiH₃, with F or NHSiH₃ on the centre", "what_changes": "the number of NHSiH₃ groups on the centre", "about": "These values are gathered from the members' own records, and the series may have further members that aren't given here. A pair of members is compared in the methods that have both. The methods disagree on it if two put it in opposite orders, each by more than any stated margin, and it's otherwise too close to tell if one is within that margin. Signs are counted likewise. A percentage is null where the mean size is within the margin. Agreement between methods doesn't show that they're right.", "quantities": [{"quantity": "the free-energy barrier at 25 °C, in kJ/mol, as the largest rise from the separate reactants, their complex or an intermediate", "methods_and_checks": ["Each cluster is a free molecule, whose name gives the bond that breaks after a dash, or as atoms 1 and 2 of its SMILES, and one step's rate isn't a film's etch rate. The functionals' values are def2-TZVPD single points by PySCF 2.15.1, in SMD water unless another continuum is named, on B3LYP-D4's structures, which a learned potential proposed, and with B3LYP-D4's vibrations. Any CCSD(T) is Psi4 1.11's DLPNO, with MP2's correction to the basis limit and ωB97M-V's solvation. The separate reactants are the cluster alone, and the etchant with its waters, each at 1 mol/L but for water, which is pure. Every method's barrier is along the path whose top is the lowest found by ωB97M-V, though it may start from a minimum beside that path, and every method's highest free energy is on that same path, which needn't be the lowest by the other methods. These calculations missed their check against measurements. ωB97M-V's barriers are 13 kJ/mol (17%) off on average for molecules in water, and order 49 of 53 clearly different pairs rightly, but its differences are about as far off as the measured ones are large. Against films' etch rates it's 27 kJ/mol (30%) off for Si, Ge and their compounds, and 44 (54%) too low for metals' oxides. It orders only 24 of 35 clear pairs of films rightly, and wrongly makes nitride faster than silica in dilute HF, and Ge slower than Si in H₂O₂.", "Water's own path also runs in such a bath, so a barrier above water's doesn't mean that this etchant slows the step."], "members": [{"member": "SiF₃–NHSiH₃", "note": "Associative.", "ωB97M-V": 40.0, "PBE0-D3(BJ)": 39.6, "r²SCAN-D4": 32.0, "LC-ωPBE-D3(BJ)": 43.9, "ωB97M-V in C-PCM": 52.6}, {"member": "Si(NHSiH₃)₂F–NHSiH₃", "note": "Associative.", "ωB97M-V": 77.8, "PBE0-D3(BJ)": 74.3, "LC-ωPBE-D3(BJ)": 77.2, "ωB97M-V in C-PCM": 90.3}]}, {"quantity": "the path's highest free energy above the separate reactants at 25 °C, in kJ/mol", "methods_and_checks": ["Each cluster is a free molecule, whose name gives the bond that breaks after a dash, or as atoms 1 and 2 of its SMILES, and one step's rate isn't a film's etch rate. The functionals' values are def2-TZVPD single points by PySCF 2.15.1, in SMD water unless another continuum is named, on B3LYP-D4's structures, which a learned potential proposed, and with B3LYP-D4's vibrations. Any CCSD(T) is Psi4 1.11's DLPNO, with MP2's correction to the basis limit and ωB97M-V's solvation. The separate reactants are the cluster alone, and the etchant with its waters, each at 1 mol/L but for water, which is pure. Every method's barrier is along the path whose top is the lowest found by ωB97M-V, though it may start from a minimum beside that path, and every method's highest free energy is on that same path, which needn't be the lowest by the other methods. These calculations missed their check against measurements. ωB97M-V's barriers are 13 kJ/mol (17%) off on average for molecules in water, and order 49 of 53 clearly different pairs rightly, but its differences are about as far off as the measured ones are large. Against films' etch rates it's 27 kJ/mol (30%) off for Si, Ge and their compounds, and 44 (54%) too low for metals' oxides. It orders only 24 of 35 clear pairs of films rightly, and wrongly makes nitride faster than silica in dilute HF, and Ge slower than Si in H₂O₂.", "Water's own path also runs in such a bath, so a barrier above water's doesn't mean that this etchant slows the step."], "members": [{"member": "SiF₃–NHSiH₃", "ωB97M-V": 40.0, "PBE0-D3(BJ)": 39.6, "r²SCAN-D4": 32.0, "LC-ωPBE-D3(BJ)": 43.9, "ωB97M-V in C-PCM": 52.6}, {"member": "Si(NHSiH₃)₂F–NHSiH₃", "ωB97M-V": 77.8, "PBE0-D3(BJ)": 74.3, "LC-ωPBE-D3(BJ)": 77.2, "ωB97M-V in C-PCM": 90.3}]}]}